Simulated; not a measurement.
{"material": "R-3m Bi₂Te₃(0001) on Cmc2₁ Ge₂ON₂(110)", "family": "junctions of semiconductors and insulators", "design": {"substrate": "Ge2ON2", "film": "Bi2Te3", "fit": 1}, "method": "One abrupt interface between two stoichiometric slabs in vacuum, at 0 K, with the film strained to the substrate. Indices are on the axes of each space group's standard setting. Each crystal was relaxed beforehand in r²SCAN+rVV10 in VASP. The learned potential PET-MAD ranked its faces and endings, and with D3 chose the arrangement, and but for magnetic metals and some other magnets set the film's thinning and inner displacements and each slab's far face, which DFT holds as they are. r²SCAN+rVV10 in our DFT code (PAW, 480 eV, dipole correction) relaxed up to 6 Å on each side of the interface, and the same atoms of each slab alone, for up to three pairs of endings. The values are those of the pair with the highest work of separation less the cost of its two cuts, which is the potential's less what the bare slabs gain in DFT. Band edges are those of the unstrained bulk crystals in HSE06, plus any spin–orbit shift, lined up by the atoms' potentials in each slab's middle, and followed to the interface along any field there. The spin–orbit shifts of Bi₂Te₃ are HSE06's own, on that build. They're how far the whole zone's edges move, against the mean potential, when the coupling is turned on. The spin–orbit shifts of Ge₂ON₂ are from r²SCAN in VASP.", "check_against_measurements": {"summary": "The valence offsets were compared with published measurements on 103 pairs, whatever face was measured, and the conduction offsets on 40, many of them derived from measured gaps. They were 0.91 and 0.93 eV off (root mean square). Half of the valence offsets were within 0.38 eV, but 19 missed by over 1 eV, and the worst by 3.9 eV. Sorted afterwards, those with a face that is said to be made neutral by a partly filled plane, or with a warning of a field, did no better than predicting no change, and those with a gap of over 6 eV were about 1.2 eV off. The work and the dipole are unchecked. About a fifth of the library was added after this comparison: most of its magnets, ordered alloys and semimetals, every crystal of over 24 atoms, and those with Pr, Nd or a noble gas.", "properties": {"valence offset": {"bar": "missed, with a mean error in a change of 0.92 eV, against a bar of 0.35 and 1.76 for predicting no change", "least_change_taken_as_resolved": "0.95 eV"}, "conduction offset": {"bar": "missed, with a mean error in a change of 0.70 eV, against a bar of 0.35 and 1.42 for predicting no change", "least_change_taken_as_resolved": "0.95 eV"}}}, "known_limit": "Our DFT code often warns that a k-mesh, which is shifted off Γ, lacks the crystal's symmetry. For 107 bulk crystals with that warning, the HSE06 gaps were within 0.1 eV of VASP's. Its effect on the slabs is untested.", "warnings": ["Nothing tests how far the two crystals would react in time, or whether this interface could be grown. Other faces, endings or oxygen contents can give very different values."], "caution": "Some of these results are doubtful; see the notes after them.", "substrate": {"formula": "Ge2ON2", "space_group": "Cmc2_1", "lattice_lengths_A": [9.301, 5.747, 5.109], "face": "(110)", "cells_in_the_ending": 1, "outer_planes_before_relaxing": "GeN, O at 0.4 Å, GeN at 1.4 Å, GeN at 1.9 Å", "on_the_relaxed_bare_face": "each element's outermost atom lies at a depth of 0.0 Å for N, 0.4 Å for Ge and 0.4 Å for O", "hse06_gap_eV": 4.45, "r2scan_rvv10_gap_without_spin_orbit_coupling_eV": 3.38, "spin_orbit_coupling_included": true, "bare_ionisation_energy_eV": 7.92, "bare_electron_affinity_eV": 3.47}, "film": {"formula": "Bi2Te3", "space_group": "R-3m", "lattice_lengths_A": [4.393, 4.393, 31.582], "face": "(0001)", "cells_in_the_ending": 1, "outer_planes_before_relaxing": "Te, Bi at 1.7 Å", "on_the_relaxed_bare_face": "each element's outermost atom lies at a depth of 0.0 Å for Te and 1.7 Å for Bi", "note": "The lattice lengths are the unstrained crystal's, and the bare levels the strained film's.", "hse06_gap_eV": 0.08, "r2scan_rvv10_gap_without_spin_orbit_coupling_eV": 0.72, "spin_orbit_coupling_included": true, "bare_ionisation_energy_eV": 5.29, "bare_electron_affinity_eV": 5.21}, "fit": "5 cells of Bi₂Te₃(0001) on 3 of Ge₂ON₂(110), with [10-10] along [1-12], in 83.8 Å² and 195 atoms; the film is strained by +4.1% and −3.7% in the plane and +0.0% along its normal", "values": {"valence_offset_eV": 1.44, "conduction_offset_eV": -2.93, "work_of_separation_J_per_m2": 0.49, "shortest_distance_across_A": 2.7, "interface_dipole_eV": -1.19, "alignment": "straddling (type I), with the lower conduction edge in Bi₂Te₃ and the higher valence edge in Bi₂Te₃"}, "standard_errors": {}, "definitions": {"valence_offset_eV": "The film's valence edge less the substrate's.", "conduction_offset_eV": "The film's conduction edge less the substrate's.", "work_of_separation_J_per_m2": "The energy to part the interface into two relaxed slabs, with the film still strained.", "shortest_distance_across_A": "The shortest distance between an atom of the substrate and one of the film.", "interface_dipole_eV": "How far joining raises the film's levels against the substrate's, from where a common vacuum level puts them."}, "search": ["the learned potential PET-MAD, with D3's dispersion, relaxed 32 placings, and has a work of separation of 0.44 J/m² for this one", "Ge₂ON₂ ends, before relaxing and in one cell of its face, in GeN, O at 0.4 Å, GeN at 1.4 Å, GeN at 1.9 Å", "Bi₂Te₃ ends, before relaxing and in one cell of its face, in Te, Bi at 1.7 Å"], "other_endings": [], "bonding": "shortest distance across 2.70 Å (Te–Ge, the film's atom first); contacts within 1.17 times their covalent radii and 0.7 Å of both atoms' shortest: Te–Ge 2.4 per nm² at 2.70–2.71 Å", "structure": {"cell_A": [[5.109, 5.467, 0.0], [-10.218, 5.467, 0.0], [0.0, 0.0, 64.0]], "symbols": "N Ge O N Ge Ge N O Ge N N Ge O N Ge Ge N O Ge N N Ge O N Ge Ge N O Ge N N Ge O N Ge Ge N O Ge N N Ge O N Ge Ge N O Ge N N Ge O N Ge Ge N O Ge N N Ge O N Ge Ge N O Ge N N Ge O N Ge Ge N O Ge N N Ge O N Ge Ge N O Ge N N Ge O N Ge Ge N O Ge N N Ge O N Ge Ge N O Ge N N Ge O N Ge Ge N O Ge N Te Bi Te Bi Te Te Bi Te Bi Te Te Bi Te Bi Te Te Bi Te Bi Te Te Bi Te Bi Te Te Bi Te Bi Te Te Bi Te Bi Te Te Bi Te Bi Te Te Bi Te Bi Te Te Bi Te Bi Te Te Bi Te Bi Te Te Bi Te Bi Te Te Bi Te Bi Te Te Bi Te Bi Te Te Bi Te Bi Te", "substrate_atoms": 120, "positions_from_the_learned_potential_A": [[-4.37, 7.9, 7.62], [-2.75, 8.23, 8.05], [-7.14, 4.34, 8.06], [-1.76, 7.02, 8.9], [-5.06, 7.2, 9.13], [-7.64, 5.45, 9.37], [-4.33, 5.57, 9.63], [-4.73, 8.25, 10.54], [-5.09, 9.93, 10.88], [-6.89, 4.81, 10.9], [-4.33, 10.28, 12.51], [-7.65, 5.13, 12.53], [-2.09, 6.79, 12.94], [-6.89, 4.02, 13.78], [-5.09, 9.66, 14.06], [-2.54, 7.89, 14.24], [-4.33, 8.06, 14.52], [-9.76, 5.3, 15.35], [-5.09, 6.95, 15.76], [-1.78, 7.27, 15.79], [-4.33, 7.26, 17.4], [-2.54, 7.58, 17.42], [-2.09, 9.23, 17.83], [-1.78, 6.47, 18.67], [-5.09, 6.64, 18.94], [-7.65, 4.87, 19.13], [-4.33, 10.5, 19.4], [-4.65, 7.74, 20.24], [-5.09, 9.4, 20.65], [-6.88, 4.24, 20.67], [-4.32, 9.72, 22.28], [-7.64, 4.6, 22.3], [-2.17, 6.28, 22.61], [-1.77, 8.96, 23.56], [-5.11, 9.11, 23.81], [-2.56, 7.34, 24.0], [-4.35, 7.51, 24.26], [-4.68, 10.17, 25.16], [-5.23, 6.41, 25.43], [-1.84, 6.59, 25.48], [0.73, 2.43, 7.62], [2.36, 2.77, 8.05], [3.08, 4.34, 8.06], [-6.87, 7.02, 8.9], [0.05, 1.74, 9.13], [2.57, 5.45, 9.37], [-9.44, 5.57, 9.63], [0.38, 2.78, 10.54], [0.02, 4.46, 10.88], [3.33, 4.81, 10.9], [0.78, 4.81, 12.51], [2.57, 5.13, 12.53], [-7.2, 6.79, 12.94], [3.33, 4.02, 13.78], [0.02, 4.19, 14.06], [-7.65, 7.89, 14.24], [0.78, 2.59, 14.52], [0.46, 5.3, 15.35], [0.02, 1.48, 15.76], [-6.89, 7.27, 15.79], [0.78, 1.79, 17.4], [-7.65, 7.58, 17.42], [3.02, 3.77, 17.83], [-6.89, 6.47, 18.67], [0.02, 1.17, 18.94], [2.57, 4.87, 19.13], [0.78, 5.04, 19.4], [0.46, 2.27, 20.24], [0.02, 3.93, 20.65], [3.34, 4.28, 20.68], [0.78, 4.26, 22.27], [2.58, 4.6, 22.31], [-7.28, 6.28, 22.59], [-6.9, 8.95, 23.54], [0.04, 3.57, 23.78], [-7.6, 7.3, 24.01], [0.8, 2.0, 24.26], [0.54, 4.73, 25.07], [-0.03, 0.91, 25.46], [-6.96, 6.64, 25.53], [-4.37, 2.43, 7.62], [-2.75, 2.77, 8.05], [-2.03, 4.34, 8.06], [-1.76, 1.56, 8.9], [0.05, 7.2, 9.13], [-2.54, 5.45, 9.37], [0.78, 5.57, 9.63], [-4.73, 2.78, 10.54], [-5.09, 4.46, 10.88], [-1.78, 4.81, 10.9], [-4.33, 4.81, 12.51], [-2.54, 5.13, 12.53], [-2.09, 1.32, 12.94], [-1.78, 4.02, 13.78], [-5.09, 4.19, 14.06], [-2.54, 2.42, 14.24], [-4.33, 2.59, 14.52], [-4.65, 5.3, 15.35], [0.02, 6.95, 15.76], [-1.78, 1.81, 15.79], [0.78, 7.26, 17.4], [-2.54, 2.11, 17.42], [-2.09, 3.77, 17.83], [-1.78, 1.0, 18.67], [0.02, 6.64, 18.94], [-2.54, 4.87, 19.13], [-4.33, 5.04, 19.4], [0.46, 7.74, 20.24], [-5.09, 3.93, 20.65], [-1.78, 4.24, 20.67], [-4.32, 4.25, 22.29], [-2.53, 4.59, 22.3], [2.93, 6.27, 22.72], [-1.76, 3.49, 23.56], [-5.09, 3.68, 23.84], [-2.46, 1.87, 24.12], [0.83, 7.56, 24.34], [-4.6, 4.77, 25.16], [-0.2, 6.3, 25.05], [-1.73, 1.34, 25.67], [-7.07, 7.61, 56.38], [-6.41, 5.12, 54.68], [-8.81, 5.93, 52.62], [-7.14, 7.85, 50.59], [-6.47, 5.34, 48.88], [-8.8, 5.92, 45.85], [-3.02, 8.87, 44.14], [-6.44, 5.27, 42.1], [-8.84, 6.03, 40.06], [-3.06, 8.98, 38.35], [-6.42, 5.19, 35.33], [-8.81, 5.96, 33.61], [-7.15, 7.88, 31.59], [-6.36, 5.32, 29.66], [-8.91, 6.37, 27.81], [-4.01, 4.33, 56.38], [-3.34, 1.84, 54.68], [-0.64, 8.12, 52.62], [-4.07, 4.57, 50.59], [-3.4, 2.06, 48.88], [-0.62, 8.11, 45.85], [0.04, 5.59, 44.14], [-3.37, 1.99, 42.1], [-0.66, 8.21, 40.06], [0.01, 5.7, 38.35], [-3.35, 1.91, 35.33], [-0.64, 8.14, 33.61], [-4.08, 4.64, 31.53], [-3.36, 2.16, 29.47], [-0.64, 8.43, 27.84], [-2.98, 8.7, 56.38], [-2.32, 6.21, 54.68], [-4.73, 7.03, 52.62], [-3.05, 8.94, 50.59], [-2.38, 6.43, 48.88], [-4.71, 7.02, 45.85], [-4.04, 4.5, 44.14], [-2.35, 6.36, 42.1], [-4.75, 7.12, 40.06], [-4.08, 4.61, 38.35], [-2.33, 6.29, 35.33], [-4.73, 7.05, 33.61], [-3.08, 8.99, 31.57], [-2.22, 6.45, 29.47], [-4.69, 7.24, 27.94], [-0.94, 1.05, 56.38], [-5.39, 9.49, 54.68], [2.43, 4.84, 52.62], [-1.0, 1.29, 50.59], [-5.44, 9.71, 48.88], [2.44, 4.83, 45.85], [-7.11, 7.78, 44.14], [-5.42, 9.64, 42.1], [2.4, 4.93, 40.06], [-7.15, 7.89, 38.35], [-5.39, 9.57, 35.33], [2.43, 4.86, 33.61], [-1.02, 1.27, 31.61], [-5.55, 10.02, 29.51], [2.31, 5.16, 27.74], [0.08, 5.42, 56.38], [0.74, 2.93, 54.68], [-1.66, 3.75, 52.62], [0.02, 5.66, 50.59], [0.69, 3.15, 48.88], [-1.65, 3.74, 45.85], [-0.98, 1.22, 44.14], [0.71, 3.08, 42.1], [-1.69, 3.84, 40.06], [-1.02, 1.33, 38.35], [0.74, 3.01, 35.33], [-1.66, 3.77, 33.61], [0.03, 5.72, 31.63], [0.66, 3.37, 29.5], [-1.72, 4.02, 27.76]], "relaxed_positions_A": [[-4.37, 7.9, 7.62], [-2.75, 8.23, 8.05], [-7.14, 4.34, 8.06], [-1.76, 7.02, 8.9], [-5.06, 7.2, 9.13], [-7.64, 5.45, 9.37], [-4.33, 5.57, 9.63], [-4.73, 8.25, 10.54], [-5.09, 9.93, 10.88], [-6.89, 4.81, 10.9], [-4.33, 10.28, 12.51], [-7.65, 5.13, 12.53], [-2.09, 6.79, 12.94], [-6.89, 4.02, 13.78], [-5.09, 9.66, 14.06], [-2.54, 7.89, 14.24], [-4.33, 8.06, 14.52], [-9.76, 5.3, 15.35], [-5.09, 6.95, 15.76], [-1.78, 7.27, 15.79], [-4.33, 7.26, 17.4], [-2.54, 7.58, 17.42], [-2.09, 9.23, 17.83], [-1.78, 6.47, 18.67], [-5.09, 6.64, 18.94], [-7.65, 4.87, 19.13], [-4.33, 10.5, 19.4], [-4.65, 7.74, 20.24], [-5.09, 9.4, 20.65], [-6.89, 4.24, 20.67], [-4.33, 9.71, 22.28], [-7.64, 4.58, 22.3], [-2.17, 6.28, 22.63], [-1.77, 8.95, 23.57], [-5.11, 9.1, 23.81], [-2.56, 7.33, 24.03], [-4.35, 7.5, 24.28], [-4.66, 10.16, 25.16], [-5.23, 6.39, 25.42], [-1.84, 6.56, 25.5], [0.73, 2.43, 7.62], [2.36, 2.77, 8.05], [3.08, 4.34, 8.06], [-6.87, 7.02, 8.9], [0.05, 1.74, 9.13], [2.57, 5.45, 9.37], [-9.44, 5.57, 9.63], [0.38, 2.78, 10.54], [0.02, 4.46, 10.88], [3.33, 4.81, 10.9], [0.78, 4.81, 12.51], [2.57, 5.13, 12.53], [-7.2, 6.79, 12.94], [3.33, 4.02, 13.78], [0.02, 4.19, 14.06], [-7.65, 7.89, 14.24], [0.78, 2.59, 14.52], [0.46, 5.3, 15.35], [0.02, 1.48, 15.76], [-6.89, 7.27, 15.79], [0.78, 1.79, 17.4], [-7.65, 7.58, 17.42], [3.02, 3.77, 17.83], [-6.89, 6.47, 18.67], [0.02, 1.17, 18.94], [2.57, 4.87, 19.13], [0.78, 5.04, 19.4], [0.46, 2.27, 20.24], [0.02, 3.93, 20.65], [3.34, 4.28, 20.68], [0.78, 4.25, 22.28], [2.58, 4.59, 22.32], [-7.27, 6.27, 22.59], [-6.9, 8.94, 23.55], [0.04, 3.56, 23.78], [-7.6, 7.29, 24.01], [0.8, 1.99, 24.26], [0.56, 4.72, 25.06], [-0.03, 0.9, 25.46], [-6.97, 6.61, 25.53], [-4.37, 2.43, 7.62], [-2.75, 2.77, 8.05], [-2.03, 4.34, 8.06], [-1.76, 1.56, 8.9], [0.05, 7.2, 9.13], [-2.54, 5.45, 9.37], [0.78, 5.57, 9.63], [-4.73, 2.78, 10.54], [-5.09, 4.46, 10.88], [-1.78, 4.81, 10.9], [-4.33, 4.81, 12.51], [-2.54, 5.13, 12.53], [-2.09, 1.32, 12.94], [-1.78, 4.02, 13.78], [-5.09, 4.19, 14.06], [-2.54, 2.42, 14.24], [-4.33, 2.59, 14.52], [-4.65, 5.3, 15.35], [0.02, 6.95, 15.76], [-1.78, 1.81, 15.79], [0.78, 7.26, 17.4], [-2.54, 2.11, 17.42], [-2.09, 3.77, 17.83], [-1.78, 1.0, 18.67], [0.02, 6.64, 18.94], [-2.54, 4.87, 19.13], [-4.33, 5.04, 19.4], [0.46, 7.74, 20.24], [-5.09, 3.93, 20.65], [-1.78, 4.25, 20.68], [-4.33, 4.25, 22.29], [-2.53, 4.59, 22.31], [2.95, 6.26, 22.74], [-1.76, 3.49, 23.57], [-5.09, 3.67, 23.85], [-2.46, 1.86, 24.13], [0.83, 7.56, 24.35], [-4.58, 4.76, 25.17], [-0.2, 6.28, 25.03], [-1.73, 1.33, 25.69], [-7.1, 7.58, 56.37], [-6.44, 5.09, 54.67], [-8.84, 5.9, 52.61], [-7.16, 7.82, 50.58], [-6.49, 5.31, 48.87], [-8.83, 5.89, 45.84], [-3.05, 8.84, 44.13], [-6.47, 5.24, 42.09], [-8.87, 6.0, 40.06], [-3.09, 8.95, 38.35], [-6.44, 5.16, 35.32], [-8.84, 5.93, 33.61], [-7.17, 7.87, 31.57], [-6.36, 5.29, 29.68], [-8.87, 6.34, 27.8], [-4.03, 4.3, 56.37], [-3.37, 1.81, 54.67], [-0.67, 8.09, 52.61], [-4.1, 4.54, 50.58], [-3.43, 2.03, 48.87], [-0.65, 8.08, 45.84], [0.01, 5.56, 44.13], [-3.4, 1.96, 42.09], [-0.69, 8.18, 40.06], [-0.02, 5.67, 38.35], [-3.38, 1.88, 35.32], [-0.67, 8.11, 33.61], [-4.09, 4.61, 31.53], [-3.37, 2.13, 29.44], [-0.68, 8.41, 27.83], [-3.01, 8.67, 56.37], [-2.35, 6.18, 54.67], [-4.76, 7.0, 52.61], [-3.08, 8.91, 50.58], [-2.41, 6.4, 48.87], [-4.74, 6.99, 45.84], [-4.07, 4.47, 44.13], [-2.38, 6.33, 42.09], [-4.78, 7.09, 40.06], [-4.11, 4.58, 38.35], [-2.36, 6.26, 35.32], [-4.75, 7.02, 33.61], [-3.11, 8.97, 31.56], [-2.24, 6.41, 29.46], [-4.69, 7.21, 27.93], [-0.97, 1.02, 56.37], [-5.42, 9.46, 54.67], [2.4, 4.81, 52.61], [-1.03, 1.26, 50.58], [-5.47, 9.68, 48.87], [2.41, 4.8, 45.84], [-7.14, 7.75, 44.13], [-5.45, 9.61, 42.09], [2.37, 4.9, 40.06], [-7.18, 7.86, 38.35], [-5.42, 9.54, 35.32], [2.4, 4.83, 33.61], [-1.03, 1.27, 31.57], [-5.56, 10.02, 29.53], [2.32, 5.15, 27.69], [0.05, 5.39, 56.37], [0.72, 2.9, 54.67], [-1.69, 3.72, 52.61], [-0.01, 5.63, 50.58], [0.66, 3.12, 48.87], [-1.68, 3.71, 45.84], [-1.01, 1.19, 44.13], [0.69, 3.05, 42.09], [-1.71, 3.81, 40.06], [-1.04, 1.3, 38.35], [0.71, 2.98, 35.32], [-1.69, 3.74, 33.61], [0.01, 5.69, 31.61], [0.66, 3.34, 29.45], [-1.74, 3.98, 27.7]], "largest_force_eV_per_A": 0.021}, "notes_on_the_results": {"warnings": ["Spin–orbit coupling may close or invert Bi₂Te₃'s gap, so its edges may be out by a few tenths of an eV.", "The comparison with measurements had no search of the whole zone, and took every spin–orbit shift from r²SCAN, so it doesn't test how the edges of Bi₂Te₃ are found here."]}, "run_times": ["structure search with the learned potential PET-MAD and D3 (195 atoms): 386 s on 16 vCPUs (Intel Xeon).", "r²SCAN+rVV10 potentials and edges of a bulk crystal in our DFT code, 2 runs (5 to 10 atoms): 5 to 7 s each on 16 vCPUs (AMD EPYC).", "HSE06 band edges of a bulk crystal in our DFT code, 2 runs (5 to 10 atoms): 10 to 33 s each on 16 vCPUs (AMD EPYC).", "r²SCAN+rVV10 relaxation of a slab in our DFT code, 3 runs (75 to 195 atoms): 44 to 1,354 s each on 16 vCPUs (Intel Xeon).", "r²SCAN+rVV10 single point of a slab in our DFT code, 3 runs (75 to 195 atoms): 64 to 573 s each on 16 vCPUs (AMD EPYC, Intel Xeon).", "HSE06 band edges of Ge₂ON₂, at listed points and over the zone, in our DFT code (10 atoms): 13 s on 16 vCPUs (AMD EPYC).", "HSE06 band edges of Bi₂Te₃, at listed points and over the zone, in our DFT code (5 atoms): 14 s on 16 vCPUs (AMD EPYC).", "HSE06 band edges of Bi₂Te₃ over the zone, without and with spin–orbit coupling, each started from r²SCAN, in our DFT code (5 atoms): 174 s on 16 vCPUs (Intel Xeon)."]}